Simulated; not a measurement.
{"formula": "La2CoCuGe4", "space_group": "Amm2", "property": "orbital make-up of the electronic states", "method": {"name": "r²SCAN, with Löwdin's projections of the states", "program": "our DFT code", "known_error": "In our tests on 61 crystals, our DFT code and VASP agreed within 0.05 eV on a centre and 1 point on a share nine times in ten, but another choice of orbitals often changes a share by 10 to 60% of itself, and typically moves a centre by 0.1 eV, or by 0.3 for an early metal's d and 0.7 for a metal's p."}, "notes": ["Our DFT code projects the states on free atoms' orbitals, made orthogonal by Löwdin's method, and our own script averages over energy, so counts and shares are approximate.", "A shell's centre is the mean energy of the middle 80% of its filled states, over all its element's atoms, and its marks are the means around their 10% and 90% points. Its count includes its share of the bonds, so a formally empty shell has one too.", "Energies are from the Fermi level, and states are counted down to −12 eV, or −17 for La 5d, Ge 4s and Ge 4p. A shell may have gaps between its marks, so its centre is a mean and needn't be a level. Weight in a distant band can pull a mark far out, and the centre too.", "Densities of states are of both spins, and are converged to about 5%, except beside narrow peaks and in dips. Those at the Fermi level are averaged over about 0.1 eV, so beside a steep edge they take in its tail.", "The rest of the states lies in shells that aren't named, such as most elements' outer s, or in no orbital, as between the atoms. Most metals' empty p shells aren't projected on, so their neighbours' counts and shares take in part of that weight.", "The d shell of La is wide enough to take in part of the neighbours' states, so its weight in the filled states and at the Fermi level can be too high.", "The f shell of La is empty in the free atom, so its count is mixed in from other states, and its weight in the filled states and at the Fermi level depends much on the projection."], "caution": "The crystal's structure or ground state is in some doubt; see the notes after the results.", "values": {"filled_shells": {"La 5d": {"electrons_per_atom": 2.2, "centre_eV": -2.66, "lower_mark_eV": -8.5, "upper_mark_eV": -0.5}, "La 4f": {"electrons_per_atom": 0.2, "centre_eV": -1.76, "lower_mark_eV": -5.6, "upper_mark_eV": -0.2}, "Co 3d": {"electrons_per_atom": 7.9, "centre_eV": -1.71, "lower_mark_eV": -3.3, "upper_mark_eV": -0.6}, "Cu 3d": {"electrons_per_atom": 9.7, "centre_eV": -3.63, "lower_mark_eV": -4.4, "upper_mark_eV": -2.5}, "Ge 4s": {"electrons_per_atom": 1.4, "centre_eV": -8.72, "lower_mark_eV": -10.6, "upper_mark_eV": -4.1}, "Ge 4p": {"electrons_per_atom": 2.8, "centre_eV": -3.0, "lower_mark_eV": -6.8, "upper_mark_eV": -0.9}}, "states_at_the_fermi_level_per_eV_per_atom": 0.42, "mean_states_per_eV_per_atom_in_ranges_from_the_fermi_level": {"−1.5 to 0 eV": 0.72, "−0.3 to 0 eV": 0.39, "0 to 0.3 eV": 0.37, "0 to 1.5 eV": 0.39}, "shares_at_the_fermi_level_percent": {"Ge 4p": 28, "Co 3d": 27, "La 5d": 26, "La 4f": 5, "Ge 4s": 4, "Cu 3d": 3, "the rest": 5}, "states_at_the_fermi_level_per_eV_per_atom_of_its_element": {"La 5d": 0.43, "La 4f": 0.09, "Co 3d": 0.9, "Cu 3d": 0.11, "Ge 4s": 0.037, "Ge 4p": 0.24}}, "structure": {"cell": {"a": 4.254, "b": 4.356, "c": 17.011}, "sites": [["La", "2a", 0, 0, 0], ["La", "2b", 0.5, 0, 0.217], ["Co", "2a", 0, 0, 0.7941], ["Cu", "2b", 0.5, 0, 0.433], ["Ge", "2a", 0, 0, 0.3576], ["Ge", "2a", 0, 0, 0.6564], ["Ge", "2b", 0.5, 0, 0.5725], ["Ge", "2b", 0.5, 0, 0.8582]], "relaxed_in": "r²SCAN", "starting_structure": "a guess, made by putting other elements into another crystal's structure, and relaxing or resizing it with learned potentials"}, "ground_state": {"method": "r²SCAN", "program": "our DFT code", "energy_above_hull_meV_per_atom": 0, "magnetic_order": "antiferromagnetic"}, "notes_on_the_results": {"notes": ["Within 1.5 eV of the Fermi level the density of states, per eV and atom and averaged over about 0.1 eV, is highest (1.04) at −0.95 eV. Within 1.5 eV of the Fermi level it is lowest (0.31) at +0.75 eV.", "The remaining notes are on the crystal's structure and ground state.", "Only some starts reach its moments, and DFT often gives such a metal moments that the real one lacks, so this one's may not be real."]}, "run_times": {"this_property": ["Our DFT code, r²SCAN single point with density of states (16 atoms, 144 k-points, 968-point k-mesh for the density of states, spin-polarised): 8.2 min on 16 vCPUs (AMD EPYC)."]}}